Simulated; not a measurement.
{"formula": "ZnZrO3", "space_group": "R-3c", "property": "phonon spectrum", "method": {"name": "harmonic phonons by finite displacements in r²SCAN", "program": "Our DFT code for the forces and phonopy 4.13 for the interpolation, with our own scripts for the force constants and sums", "known_error": "In our tests of r²SCAN, 11 of 136 crystals with a measured structure had an imaginary mode, and in 7 crystals whose lowest mode was at 20i to 73i cm⁻¹, VASP's lay within 9 cm⁻¹ of it."}, "notes": ["The force constants are from frozen waves at 4 distinct wavevectors, on a superlattice that is at least 10 Å across.", "The LO–TO splitting is from Born charges and ε∞ found by perturbation theory in our DFT code with r²SCAN.", "The zone's boundary is listed only where a wave doubles the cell.", "The dispersion's lines are in the reciprocal axes of the conventional cell, and run from Γ up to the wave that doubles the primitive cell. A point with * is interpolated, which is least sure for the lowest branches, and can make a real mode imaginary. At ζ = 0 the longitudinal modes have their shift for that direction.", "A negative frequency is an imaginary one.", "Wavevectors q are in the reciprocal axes of the conventional cell.", "The remaining notes are on the crystal's structure and ground state.", "The gap in r²SCAN is typically 20 to 30% too narrow, by our tests."], "caution": "Some of these results are doubtful; see the notes after them.", "structure": {"cell": {"a": 5.346, "c": 14.573}, "sites": [["Zn", "6a", 0, 0, 0.25], ["Zr", "6b", 0, 0, 0], ["O", "18e", 0.3575, 0, 0.25]], "relaxed_in": "r²SCAN", "starting_structure": "a guess, made by putting other elements into a known structure and scaling its cell"}, "values": {"has_imaginary_modes": true, "most_imaginary_frequency_cm-1": -44, "most_imaginary_at": "q = (0, 1/2, 1)", "highest_frequency_cm-1": 730, "optical_frequencies_at_gamma_cm-1": [-41, 27, 132, 132, 158, 158, 167, 167, 176, 263, 263, 283, 285, 285, 357, 399, 399, 428, 515, 515, 536, 536, 546, 548, 551, 551, 730], "frequencies_at_zone_boundary_cm-1": {"q = (0, 1/2, 1)": [-44, 50, 79, 104, 109, 115, 126, 162, 172, 202, 206, 214, 224, 247, 277, 300, 327, 342, 426, 436, 453, 502, 509, 511, 512, 526, 580, 590, 689, 713], "q = (1/2, 0, 1/2)": [-10, -10, 98, 98, 115, 115, 159, 159, 195, 195, 217, 217, 264, 264, 275, 275, 306, 306, 458, 458, 481, 481, 498, 498, 529, 529, 583, 583, 709, 709], "q = (0, 0, 3/2)": [53, 53, 104, 104, 104, 104, 200, 200, 205, 205, 205, 205, 251, 251, 251, 251, 331, 331, 467, 467, 467, 467, 543, 543, 543, 543, 549, 549, 710, 710]}, "dispersion_cm-1": {"(ζ, 0, 0)": {"ζ = 0": [-41, 0, 0, 0, 27, 132, 142, 158, 158, 167, 176, 210, 263, 263, 283, 285, 289, 357, 399, 428, 515, 515, 536, 536, 546, 548, 551, 551, 703, 730], "ζ = 3/4*": [31, 44, 85, 103, 108, 127, 153, 170, 181, 193, 219, 226, 244, 258, 267, 295, 296, 338, 434, 444, 484, 486, 509, 524, 533, 537, 570, 578, 703, 712], "ζ = 3/2": [-44, 50, 79, 104, 109, 115, 126, 162, 172, 202, 206, 214, 224, 247, 277, 300, 327, 342, 426, 436, 453, 502, 509, 511, 512, 526, 580, 590, 689, 713]}, "(ζ, ζ, 0)": {"ζ = 0": [-41, 0, 0, 0, 27, 132, 142, 158, 158, 167, 176, 210, 263, 263, 283, 285, 289, 357, 399, 428, 515, 515, 536, 536, 546, 548, 551, 551, 703, 730], "ζ = 1/3*": [-29, 19, 95, 109, 112, 119, 125, 163, 177, 194, 198, 210, 261, 269, 284, 285, 315, 321, 440, 455, 469, 483, 489, 511, 512, 523, 586, 589, 706, 706], "ζ = 1/2": [-44, 50, 79, 104, 109, 115, 126, 162, 172, 202, 206, 214, 224, 247, 277, 300, 327, 342, 426, 436, 453, 502, 509, 511, 512, 526, 580, 590, 689, 713]}, "(0, 0, ζ)": {"ζ = 0": [0, 0, 0, 27, 77, 132, 132, 158, 158, 167, 167, 263, 263, 283, 285, 285, 303, 357, 399, 399, 515, 515, 536, 536, 546, 548, 551, 551, 691, 730], "ζ = 3/4*": [32, 64, 64, 69, 114, 126, 126, 163, 163, 204, 204, 247, 247, 260, 278, 278, 310, 351, 419, 419, 501, 501, 541, 541, 546, 548, 548, 550, 695, 725], "ζ = 3/2": [53, 53, 104, 104, 104, 104, 200, 200, 205, 205, 205, 205, 251, 251, 251, 251, 331, 331, 467, 467, 467, 467, 543, 543, 543, 543, 549, 549, 710, 710]}}, "density_of_states": {"bin_width_cm-1": 40, "percent_of_modes": [3, 2, 10, 7, 9, 9, 7, 7, 3, 0, 3, 6, 11, 7, 6, 0, 0, 6, 1], "percent_imaginary": 2.7}, "mean_frequency_cm-1": null, "zero_point_energy_meV_per_atom": null, "vibrational_entropy_J_per_K_mol_atoms": null, "isochoric_heat_capacity_J_per_K_mol_atoms": null}, "ground_state": {"method": "r²SCAN", "program": "our DFT code", "energy_above_hull_meV_per_atom": 98, "magnetic_order": "none"}, "notes_on_the_results": {"notes": ["There are imaginary modes at 3 of the 4 wavevectors that were calculated. The lowest calculated mode is 44i cm⁻¹ at q = (0, 1/2, 1). It has 86% of its kinetic energy on Zn, and moves the atoms mostly along c. Zn moves furthest. So the crystal would distort at 0 K, unless zero-point motion prevents it. Heat can make such a structure stable, which harmonic phonons can't show.", "The optical frequencies at Γ are without the shift of the longitudinal modes, which takes none above the highest.", "The sums over the modes don't count as values, since they need every mode to be real. With every imaginary mode, which is 2.7% of all, taken as a real one of the same size, the sums over the zone give a mean frequency of 326 cm⁻¹, a zero-point energy of 60.6 meV per atom, and at 298 K an entropy of 23.6 and a heat capacity of 19.7 J/(K·mol of atoms). The lowest gap in the spectrum runs from 357 to 399 cm⁻¹."]}, "run_times": {"this_property": ["Our DFT code, r²SCAN single point, 9 runs (10 atoms, 128 k-points): 9 to 17 s each on 4 vCPUs (AMD EPYC), summing to 2.3 min.", "Our DFT code, r²SCAN single point, 21 runs (20 atoms, 64 k-points): 8 to 17 s each on 16 vCPUs, summing to 3.8 min.", "Our DFT code, r²SCAN DFPT permittivity and Born charges with their ground state (10 atoms, 108 k-points, further k-points of its own for the field's response): 7 s on 16 vCPUs (AMD EPYC).", "phonopy, phonon spectrum and thermal properties from given force constants (10 atoms): 3 s on 4 vCPUs (Intel Xeon).", "phonopy, phonon density of states from given force constants (10 atoms): 2 s on 4 vCPUs (Intel Xeon).", "phonopy, phonon dispersion from given force constants (10 atoms): 1 s on 4 vCPUs (Intel Xeon).", "Together these used 73 vCPU-minutes."]}}